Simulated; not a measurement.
{"formula": "Cu2BS3", "space_group": "Cc", "property": "phonon spectrum", "method": {"name": "harmonic phonons by finite displacements in r²SCAN", "program": "The DFT code for the forces and phonopy 4.13 for the interpolation, with our own scripts for the force constants and sums", "known_error": "In our tests on crystals that r²SCAN makes metals without moments, the entropy at 298 K was typically 2% from the measured one and at worst 13% too low (13 crystals), the highest optical frequency at Γ, without any longitudinal shift, typically 4% and at worst 14% (14), and the zone's boundary wasn't tested."}, "notes": ["The force constants are from frozen waves at 6 distinct wavevectors, on a superlattice that is at least 11 Å across.", "The electrons are smeared by 0.15 eV, which weakens any anomaly that comes from the Fermi surface.", "The sums over the modes are given whether or not the crystal survives to each temperature, and leave out anharmonicity, thermal expansion and the electrons' part.", "The k-points can move a metal's low modes far: in our tests a denser mesh raised one by half in one metal, and made a large imaginary one real in another.", "An instability that the Fermi surface causes between the calculated wavevectors could be missed, as could a weak one to a uniform strain.", "The Debye temperature is that of a Debye spectrum with the same mean frequency, and can lie far from the usual one, which rests on the sound waves.", "The dispersion's lines are in the reciprocal axes of the conventional cell, and run from Γ up to the wave that doubles the primitive cell. A point with * is interpolated, which is least sure for the lowest branches, and can make a real mode imaginary.", "Wavevectors q are in the reciprocal axes of the conventional cell. After ≡ comes the shortest equivalent one."], "values": {"has_imaginary_modes": false, "highest_frequency_cm-1": 673, "optical_frequencies_at_gamma_cm-1": [90, 90, 100, 108, 122, 122, 133, 141, 146, 210, 222, 227, 251, 278, 289, 290, 312, 319, 321, 330, 345, 354, 366, 366, 381, 401, 404, 505, 527, 614, 619, 657, 663], "frequencies_at_zone_boundary_cm-1": {"q = (1, 0, 0) ≡ (0, 1, 0)": [67, 75, 84, 90, 93, 102, 104, 113, 119, 132, 147, 153, 208, 221, 231, 255, 280, 290, 299, 299, 310, 326, 330, 336, 350, 352, 366, 378, 402, 405, 506, 530, 620, 625, 660, 673], "q = (0, 0, 1/2)": [69, 69, 74, 74, 108, 108, 122, 122, 134, 134, 146, 146, 228, 228, 238, 238, 270, 270, 291, 291, 321, 321, 326, 326, 360, 360, 370, 370, 407, 407, 514, 514, 612, 612, 661, 661], "q = (1/2, 1/2, 0)": [71, 81, 88, 94, 101, 108, 115, 123, 126, 139, 145, 151, 204, 221, 238, 263, 281, 284, 287, 304, 316, 323, 326, 338, 348, 353, 358, 379, 393, 401, 506, 526, 617, 626, 664, 666], "q = (1/2, 1/2, 1/2)": [85, 89, 95, 97, 102, 105, 109, 116, 121, 129, 140, 146, 234, 241, 246, 250, 272, 277, 284, 299, 312, 318, 324, 328, 340, 353, 359, 365, 403, 411, 516, 518, 618, 626, 666, 673], "q = (1, 0, 1/2) ≡ (0, 1, 1/2)": [88, 88, 95, 95, 105, 105, 118, 118, 132, 132, 149, 149, 236, 236, 246, 246, 275, 275, 293, 293, 316, 316, 330, 330, 343, 343, 361, 361, 406, 406, 518, 518, 619, 619, 669, 669]}, "dispersion_cm-1": {"(ζ, 0, 0)": {"ζ = 0": [0, 0, 0, 90, 90, 100, 108, 122, 122, 133, 141, 146, 210, 222, 227, 251, 278, 289, 290, 312, 319, 321, 330, 345, 354, 366, 366, 381, 401, 404, 505, 527, 614, 619, 657, 663], "ζ = 1/2*": [70, 80, 88, 95, 103, 104, 114, 122, 124, 141, 147, 152, 204, 230, 232, 263, 278, 282, 290, 306, 316, 323, 327, 340, 342, 352, 362, 379, 393, 402, 506, 526, 617, 625, 664, 666], "ζ = 1": [67, 75, 84, 90, 93, 102, 104, 113, 119, 132, 147, 153, 208, 221, 231, 255, 280, 290, 299, 299, 310, 326, 330, 336, 350, 352, 366, 378, 402, 405, 506, 530, 620, 625, 660, 673]}, "(0, ζ, 0)": {"ζ = 0": [0, 0, 0, 90, 90, 100, 108, 122, 122, 133, 141, 146, 210, 222, 227, 251, 278, 289, 290, 312, 319, 321, 330, 345, 354, 366, 366, 381, 401, 404, 505, 527, 614, 619, 657, 663], "ζ = 1/2*": [39, 52, 88, 92, 98, 104, 108, 115, 122, 127, 134, 141, 209, 219, 231, 254, 281, 287, 295, 304, 316, 326, 332, 343, 347, 360, 364, 380, 401, 404, 506, 529, 617, 623, 658, 668], "ζ = 1": [67, 75, 84, 90, 93, 102, 104, 113, 119, 132, 147, 153, 208, 221, 231, 255, 280, 290, 299, 299, 310, 326, 330, 336, 350, 352, 366, 378, 402, 405, 506, 530, 620, 625, 660, 673]}, "(0, 0, ζ)": {"ζ = 0": [0, 0, 0, 90, 90, 100, 108, 122, 122, 133, 141, 146, 210, 222, 227, 251, 278, 289, 290, 312, 319, 321, 330, 345, 354, 366, 366, 381, 401, 404, 505, 527, 614, 619, 657, 663], "ζ = 1/4*": [43, 43, 83, 83, 91, 105, 110, 126, 127, 132, 141, 147, 214, 225, 232, 243, 270, 290, 291, 301, 316, 322, 328, 347, 356, 361, 366, 372, 403, 408, 508, 523, 614, 615, 659, 662], "ζ = 1/2": [69, 69, 74, 74, 108, 108, 122, 122, 134, 134, 146, 146, 228, 228, 238, 238, 270, 270, 291, 291, 321, 321, 326, 326, 360, 360, 370, 370, 407, 407, 514, 514, 612, 612, 661, 661]}}, "density_of_states": {"bin_width_cm-1": 40, "percent_of_modes": [0, 3, 18, 12, 0, 8, 6, 12, 13, 6, 5, 0, 3, 2, 0, 6, 6]}, "mean_frequency_cm-1": 293, "mean_frequency_by_element_cm-1": {"Cu": 145, "B": 544, "S": 308}, "debye_temperature_of_the_mean_frequency_K": 562, "widest_gap_cm-1": 92, "branch_groups": [{"branches": 12, "range_cm-1": [0, 155], "kinetic_energy_percent": {"Cu": 80, "S": 18}}, {"branches": 16, "range_cm-1": [204, 381], "kinetic_energy_percent": {"S": 81, "Cu": 14}}, {"branches": 2, "range_cm-1": [393, 413], "kinetic_energy_percent": {"S": 96}}, {"branches": 2, "range_cm-1": [505, 530], "kinetic_energy_percent": {"B": 83, "S": 17}}, {"branches": 2, "range_cm-1": [612, 627], "kinetic_energy_percent": {"B": 84, "S": 16}}, {"branches": 2, "range_cm-1": [657, 673], "kinetic_energy_percent": {"B": 86, "S": 14}}], "zero_point_energy_meV_per_atom": 54.5, "vibrational_free_energy_meV_per_atom": {"50 K": 54, "100 K": 52, "200 K": 40, "298 K": 20, "600 K": -81, "1000 K": -271}, "vibrational_entropy_J_per_K_mol_atoms": {"50 K": 1.9, "100 K": 6.6, "200 K": 16.0, "298 K": 23.6, "600 K": 39.3, "1000 K": 51.6}, "isochoric_heat_capacity_J_per_K_mol_atoms": {"50 K": 4.2, "100 K": 9.9, "200 K": 17.3, "298 K": 20.6, "600 K": 23.7, "1000 K": 24.5}, "isochoric_specific_heat_at_298_K_J_per_g_K": 0.528, "mean_on_site_force_constant_N_per_m": {"Cu": 99, "B": 203, "S": 202}, "rms_displacement_along_one_axis_at_298_K_Å": {"Cu": 0.098, "B": 0.083, "S": 0.079}, "rms_displacement_along_one_axis_at_0_K_Å": {"Cu": 0.047, "B": 0.059, "S": 0.046}, "rms_displacement_by_axis_at_298_K_Å": {"Cu": {"a": 0.102, "b": 0.094, "c": 0.099}, "B": {"a": 0.082, "b": 0.081, "c": 0.085}, "S": {"a": 0.079, "b": 0.078, "c": 0.08}}}, "structure": {"cell": {"a": 6.035, "b": 10.742, "c": 5.873, "beta": 107.24}, "sites": [["Cu", "4a", 0, 0.0911, 0], ["Cu", "4a", -0.0001, 0.2518, 0.5003], ["B", "4a", 0.0122, 0.4249, 0.0125], ["S", "4a", 0.3428, 0.4193, 0.1058], ["S", "4a", 0.3894, 0.2235, 0.6057], ["S", "4a", 0.3974, 0.0683, 0.1546]], "relaxed_in": "r²SCAN", "starting_structure": "a guess, made by putting other elements into another crystal's structure, and relaxing or resizing it with learned potentials"}, "ground_state": {"method": "r²SCAN", "program": "dft", "energy_above_hull_meV_per_atom": 2, "magnetic_order": "none"}, "notes_on_the_results": {"notes": ["The zone's boundary is listed only where a wave doubles the cell. The softest mode there has 57% of its kinetic energy on Cu and 38% on S. Cu moves furthest.", "The remaining notes are on the crystal's structure and ground state.", "An estimate puts this formula's other structure higher. It rests on a stored DFT result in the DFT code's r²SCAN+rVV10, shifted by a fit to the scale of the DFT code's r²SCAN. Only the shift depends on a structure that a learned potential relaxed."]}, "run_times": {"this_property": ["r²SCAN single point, 163 runs: from 10 s (12 atoms, 320 k-points) to 65 s (24 atoms, 160 k-points) on 16 vCPUs, summing to 80 min.", "phonopy, phonon spectrum and thermal properties from given force constants (12 atoms): 3 s on 4 vCPUs (AMD EPYC).", "phonopy, phonon density of states from given force constants (12 atoms): 2 s on 4 vCPUs (AMD EPYC).", "phonopy, phonon dispersion from given force constants (12 atoms): 2 s on 4 vCPUs (AMD EPYC).", "Together these used 21 vCPU-hours."]}}